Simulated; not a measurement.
{"formula": "Ba3Ga3As5", "space_group": "R-3c", "property": "orbital make-up of the electronic states", "method": {"name": "r²SCAN+rVV10, with Löwdin's projections of the states", "program": "our DFT code", "known_error": "In our tests on 61 crystals, our DFT code and VASP agreed within 0.05 eV on a centre and 1 point on a share nine times in ten, but another choice of orbitals often changes a share by 10 to 60% of itself, and typically moves a centre by 0.1 eV, or by 0.3 for an early metal's d and 0.7 for a metal's p."}, "notes": ["Our DFT code projects the states on free atoms' orbitals, made orthogonal by Löwdin's method, and our own script averages over energy, so counts and shares are approximate.", "A shell's centre is the mean energy of the middle 80% of its filled states, over all its element's atoms, and its marks are the means around their 10% and 90% points. Its count includes its share of the bonds, so a formally empty shell has one too.", "Energies are from the valence-band top, and states are counted down to −17 eV. A shell may have gaps between its marks, so its centre is a mean and needn't be a level. Weight in a distant band can pull a mark far out, and the centre too.", "The shares of the highest filled and the lowest empty state are means over any states that are degenerate with them. Those within 0.3 eV can differ, since a flatter band nearby can outweigh that state.", "The rest of the states lies in shells that aren't named, such as most elements' outer s, or in no orbital, as between the atoms. Most metals' empty p shells aren't projected on, so their neighbours' counts and shares take in part of that weight.", "The empty d shell of Ba is projected on for the shares, and not for the counts.", "The d shell of Ba is wide enough to take in part of the neighbours' states, so its weight in the filled states can be too high.", "These states are calculated without spin–orbit coupling, which would split Ba 5p.", "The remaining notes are on the crystal's structure and ground state.", "The gap in r²SCAN+rVV10 is typically 20 to 30% too narrow, by our tests."], "values": {"filled_shells": {"Ba 5p": {"electrons_per_atom": 6.0, "centre_eV": -13.47, "lower_mark_eV": -14.0, "upper_mark_eV": -12.6}, "Ga 4s": {"electrons_per_atom": 1.1, "centre_eV": -6.98, "lower_mark_eV": -11.8, "upper_mark_eV": -4.2}, "Ga 4p": {"electrons_per_atom": 2.0, "centre_eV": null, "lower_mark_eV": null, "upper_mark_eV": -1.6}, "As 4s": {"electrons_per_atom": 1.6, "centre_eV": -10.03, "lower_mark_eV": -12.3, "upper_mark_eV": -5.2}, "As 4p": {"electrons_per_atom": 4.2, "centre_eV": -2.07, "lower_mark_eV": -5.4, "upper_mark_eV": -0.5}}, "shares_within_0.3_eV_of_the_valence_band_top_percent": {"As 4p": 84, "Ba 5d": 10, "Ga 4p": 2, "As 4s": 1, "the rest": 3}, "shares_within_0.3_eV_of_the_conduction_band_bottom_percent": {"Ba 5d": 31, "Ga 4s": 25, "As 4p": 22, "Ga 4p": 11, "As 4s": 2, "the rest": 9}, "shares_of_the_highest_filled_state_percent": {"As 4p": 87, "Ba 5d": 8, "Ga 4p": 2, "the rest": 3}, "shares_of_the_lowest_empty_state_percent": {"Ba 5d": 28, "Ga 4s": 26, "As 4p": 23, "Ga 4p": 10, "As 4s": 2, "the rest": 11}}, "structure": {"cell": {"a": 14.983, "c": 29.565}, "sites": [["Ba", "6a", 0, 0, 0.25], ["Ba", "12c", 0, 0, 0.1025], ["Ba", "36f", 0.0245, 0.4664, 0.3296], ["Ga", "18e", 0.2721, 0, 0.25], ["Ga", "36f", 0.0353, 0.4747, 0.0496], ["As", "18e", 0.6211, 0, 0.25], ["As", "36f", 0.0386, 0.2218, 0.9314], ["As", "36f", 0.0658, 0.1997, 0.3111]], "relaxed_in": "r²SCAN+rVV10", "starting_structure": "a guess, made by putting other elements into another crystal's structure, and relaxing or resizing it with learned potentials"}, "ground_state": {"method": "r²SCAN+rVV10", "program": "our DFT code", "energy_above_hull_meV_per_atom": 10, "magnetic_order": "none"}, "notes_on_the_results": {"notes": ["Part of Ga 4p lies far down, among the s bands, which pull its lower mark down to −11.4 eV, and can pull its centre too, which comes out at −4.93 eV, so neither is given as a value.", "The highest energy at which Ba 5p holds most of the states is −13.21 eV, and the next band begins 0.95 eV above that."]}, "run_times": {"this_property": ["Our DFT code, r²SCAN+rVV10 single point with density of states, 2 runs (66 atoms, 3×3×3 k-mesh, 5×5×5 k-mesh for the density of states): 13 to 14 min each on 16 vCPUs (Intel Xeon).", "Of these, the runs added for the analysis of the shells (methods run: r²SCAN+rVV10) used 3.4 vCPU-hours.", "Of these, the runs added for the analysis of the band edges (methods run: r²SCAN+rVV10) used 3.8 vCPU-hours.", "A calculation may also rest on runs that weren't added for it."]}}